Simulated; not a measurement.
{"film": "amorphous In–Ga–Zn oxide (In:Ga:Zn = 3:1:2)", "defect": "one added F", "series": "Added F atoms in amorphous In–Ga–Zn oxide (In:Ga:Zn = 3:1:2), from site to site", "method": "Plane-wave PAW DFT in our DFT code, at the one k-point (¼, ¼, ¼) and at the film's own fixed lattice. r²SCAN found the structures, with the middle of a smooth cutoff at 330 eV in the searches and then at 540 eV. HSE06, DD-PBE0 and HISS are single points at those structures, at 510 eV. DD-PBE0 has 1/ε∞ = 0.26 of exact exchange, by the film's calculated ε∞, and HISS is a double range-separated hybrid. An even number of electrons was relaxed without spin, and then tested for a lower magnetic state in r²SCAN, but not in the hybrids. \"HSE06, relaxed\" is no single point, but has each structure converged again in HSE06. At each charge DFT relaxed starting structures about the site. Where a first round of those gave a form of the wanted sort, with an even number of electrons, a learned potential proposed more. The lowest form of that sort was taken, which needn't be the lowest in the cell. Where hops were searched, it then settled, step by step, into any lower minimum that it reaches with its charge kept, either over less than 0.2 eV or, if that minimum is no hop away, by a way no higher than its lowest hop. The film wasn't annealed about it. Only the ion F⁻ was searched, between the film's atoms or in the place of an O that it pushes out. The first starts lay within about 3.5 Å of the chosen O, and were followed wherever they relaxed to. A hop moves the defect by over 1.5 Å, or changes which anions are bonded to each other. It keeps its charge all the way, and in r²SCAN has a barrier back of at least 0.15 eV. Ways on which the charge leaves for a band weren't aimed at, and don't count. A move of under 2.5 Å counts only if the ion both loses a metal and gains one. Changing places with an O was hardly searched. A hop may only cross the void that it's in, and leaving that can take several times as much, so the lowest doesn't show how mobile it is. A hop's barrier is r²SCAN's highest saddle over the start, with no zero-point energy or correction for images. Where it has several, those within 0.1 eV of that one were tested too, and some lower ones, as where its prefactor is large. Its rate adds the waiting time over any of them that lengthens the wait by a quarter or more in some method. An untested one may still be the slowest. A rate is along that one way, and counts no time in any minimum but the start. A hop's end may fall further. A single hop may be undone, so these aren't the activation energies of diffusion. Climbing-image nudged elastic bands (NEBs) ran towards the likeliest neighbouring minima. A saddle was sought at each hump, and any that converged was relaxed down both sides, until saddles, or NEBs with no hump, joined the two ends, or a few rounds had run. The lowest hops found are given, with each sort of end in turn. Rates are from harmonic transition-state theory with quantum modes and no thermal expansion, times Skodje and Truhlar's tunnelling factor for a parabolic barrier. A prefactor is one saddle's rate divided by exp(−barrier/kT), so it includes the zero-point energy, which the barrier leaves out. Every method's rate has r²SCAN's prefactor, in which any other mode within 15 cm⁻¹ of zero counts as 15. The modes are the whole cell's, at the lower cutoff. Structures and charges are r²SCAN's. A way that was still unjoined after a few rounds of NEBs was dropped, unless those put it under every joined hop, in which case more were run. In, Ga and Zn count as bonded to O, F or N within 2.65, 2.35 and 2.5 Å, and to Cl within 0.35 more. Two anions are bonded within 2.1 Å, or 2.3 with Cl. A metal's count of O leaves out an added O₂. Its bond to O is broken or made if it passes that length by 0.15 Å on both sides.", "film's_making": "The film is modelled by 7 cubic, periodic and stoichiometric cells of 168 atoms, with no surface and no hydrogen of their own. A learned potential cooled each from a melt, at 10 K/ps from 1,900 to 700 K, at no pressure. 1 more of this film's cells was dropped for beginning to crystallise. r²SCAN relaxed the cells to zero pressure, though a cube keeps a shear stress of about 1 GPa, and aged them: it put a vacancy (neutral, and +2) or a proton at each O, or a hydride beside each metal atom, relaxed, undid that and relaxed again, and kept any form that was over 0.04 eV lower with no O–O or metal–metal bond. A wider search can still find lower ones. A sputtered or ALD film isn't made so, and its structure may differ.", "known_errors": "At 14 sites of seven such defects in two compositions, r²SCAN's search was repeated with about twice the starts and paths. Two, of F and Cl in an O's place, found lower starts and hadn't ended. Of the others' 14 lowest barriers, eight stayed within 0.05 eV, and six fell, by 3 to 23%, so a lower hop is often missed. Converged again in cells four times as large, in r²SCAN at the lower cutoff, 13 barriers moved by 0.06 eV (root mean square; 4% of their mean), and one of them by about 20%. Another, which moves 26 atoms, didn't converge there. At the same structures, 94 r²SCAN barriers, none of them O₂'s, differed in VASP by 0.05 eV (root mean square; 4% of their mean), and the oxide ion's by 9%. Against the RPA at the same structures, 131 barriers of F, Cl, N₂ and the oxide ion differed by 8% in r²SCAN, 4% in HSE06, 5% in DD-PBE0 and 14% in HISS (root mean squares, over their mean of 1.3 eV). These defects' prefactors weren't tested, and nor was the harmonic approximation.", "lab_check": "We know of no measured barrier or rate that is surely this defect's, so these values are unchecked.", "cell": {"atoms": "In36 Ga12 Zn24 O96", "side_Å": 12.86, "film's_density_g/cm³": 6.19}, "site": "cell 6, site 90, an O that was chosen at random, apart from its cell's others", "charges": [{"charge": "−1", "start": {"it_is": "a fluoride ion", "its_anions": [{"atom": "F", "its_metals_(and_how_many_O_each_has)": "Ga at 1.99 Å (4 O), In at 2.28 Å (5 O)", "Bader_charge_e": -0.8}]}, "search": "21 relaxations at neighbouring places, 16 NEBs and 17 saddles, some of which may be the same", "hops": [{"hop": "F moves to another place", "its_move_Å": 4.37, "its_metals": {"kept": "none", "lost": "InGa", "gained": "In2Zn"}, "saddles_on_the_way": 1, "film's_change": {"furthest_move": "F by 4.37 Å", "move_over_0.5_Å": "1 F and 1 O"}, "saddle": {"its_unstable_mode_moves_most": "F", "its_anions": [{"atom": "F", "its_metals_(and_how_many_O_each_has)": "Zn at 2.07 Å (4 O), In at 2.61 Å (5 O)", "Bader_charge_e": -0.82}], "atoms_within_3.5_Å_of_the_moving_F_xyz": "F 0.00 0.00 0.00; Zn 1.59 -1.00 -0.88; O 1.11 -2.14 0.75; In -1.10 1.83 1.51; In -1.04 -2.37 0.61; O -1.90 1.84 -0.38; O -1.18 -0.13 2.41; O 2.42 0.78 -1.17; In 1.11 -0.93 2.42; Zn 1.74 2.37 -0.31; O -2.84 -1.35 0.12; Ga -3.11 0.46 -0.37; O 0.88 2.67 1.49; O 2.71 0.35 1.96; O -0.56 -3.20 -1.27", "imaginary_wavenumber_cm⁻¹": 116}, "end": {"it_is": "a fluoride ion", "its_anions": [{"atom": "F", "its_metals_(and_how_many_O_each_has)": "Zn at 2.15 Å (4 O), In at 2.23 Å (5 O), In at 2.42 Å (5 O)", "Bader_charge_e": -0.81}]}, "end_over_the_start_eV": {"r²SCAN": 0.53, "HSE06": 0.6, "DD-PBE0": 0.59, "HISS": 0.59, "HSE06, relaxed": 0.6}, "barrier_eV": {"r²SCAN": 0.81, "HSE06": 0.88, "DD-PBE0": 0.88, "HISS": 0.99, "HSE06, relaxed": 0.88}, "barrier's_range_across_methods": {"eV": 0.18, "percent_of_their_mean": 20}, "zero-point_change_eV": -0.06, "rates": {"100 °C": {"prefactor_THz": 290.0, "log10_of_the_rate_per_second": {"r²SCAN": 3.5, "HSE06": 2.6, "DD-PBE0": 2.6, "HISS": 1.1, "HSE06, relaxed": 2.6}, "range_in_decades": 2.4}, "250 °C": {"prefactor_THz": 260.0, "log10_of_the_rate_per_second": {"r²SCAN": 6.6, "HSE06": 6.0, "DD-PBE0": 5.9, "HISS": 4.9, "HSE06, relaxed": 6.0}, "range_in_decades": 1.7}, "400 °C": {"prefactor_THz": 250.0, "log10_of_the_rate_per_second": {"r²SCAN": 8.3, "HSE06": 7.8, "DD-PBE0": 7.8, "HISS": 7.0, "HSE06, relaxed": 7.8}, "range_in_decades": 1.3}}}, {"hop": "F moves to another place", "its_move_Å": 2.08, "its_metals": {"kept": "none", "lost": "InGa", "gained": "InZn"}, "saddles_on_the_way": 1, "film's_change": {"furthest_move": "F by 2.08 Å", "move_over_0.5_Å": "1 F"}, "saddle": {"its_unstable_mode_moves_most": "F", "its_anions": [{"atom": "F", "its_metals_(and_how_many_O_each_has)": "In at 2.15 Å (5 O)", "Bader_charge_e": -0.81}], "atoms_within_3.5_Å_of_the_moving_F_xyz": "F 0.00 0.00 0.00; In 1.45 0.75 -1.40; O -0.02 2.24 -1.37; O -0.08 -2.22 1.42; Zn 2.07 0.07 1.64; O 2.74 -0.33 -0.14; Zn -1.09 -1.01 -2.39; O 0.87 -1.06 -2.48; O -2.31 0.50 -2.00; In -1.80 -2.60 0.45; O -1.05 -2.77 -1.49; O 1.02 -0.20 3.21", "imaginary_wavenumber_cm⁻¹": 122}, "end": {"it_is": "a fluoride ion", "its_anions": [{"atom": "F", "its_metals_(and_how_many_O_each_has)": "Zn at 2.02 Å (4 O), In at 2.18 Å (5 O)", "Bader_charge_e": -0.8}]}, "end_over_the_start_eV": {"r²SCAN": 0.65, "HSE06": 0.6, "DD-PBE0": 0.6, "HISS": 0.55, "HSE06, relaxed": 0.61}, "barrier_eV": {"r²SCAN": 0.85, "HSE06": 0.8, "DD-PBE0": 0.8, "HISS": 0.77, "HSE06, relaxed": 0.81}, "barrier's_range_across_methods": {"eV": 0.07, "percent_of_their_mean": 9}, "zero-point_change_eV": -0.01, "rates": {"100 °C": {"prefactor_THz": 12.0, "log10_of_the_rate_per_second": {"r²SCAN": 1.6, "HSE06": 2.2, "DD-PBE0": 2.2, "HISS": 2.6, "HSE06, relaxed": 2.1}, "range_in_decades": 1.0}, "250 °C": {"prefactor_THz": 12.0, "log10_of_the_rate_per_second": {"r²SCAN": 4.9, "HSE06": 5.4, "DD-PBE0": 5.4, "HISS": 5.6, "HSE06, relaxed": 5.3}, "range_in_decades": 0.7}, "400 °C": {"prefactor_THz": 13.0, "log10_of_the_rate_per_second": {"r²SCAN": 6.8, "HSE06": 7.1, "DD-PBE0": 7.1, "HISS": 7.3, "HSE06, relaxed": 7.0}, "range_in_decades": 0.5}}}], "barriers_of_the_other_hops_that_were_found,_in_r²SCAN_at_the_lower_cutoff_eV": [1.16, 2.0, 2.14, 2.29, 2.32]}], "note_on_the_runs": "A run of rough relaxations has up to four, with the time of all and the steps of the longest.", "run_times": ["rough r²SCAN relaxations of a search, in our DFT code, 6 runs (169 atoms): 98 to 1,340 s each on 4 vCPUs (AMD EPYC, Intel Xeon).", "rough r²SCAN bands, with their saddles and descents, in our DFT code, 16 runs (169 atoms): 537 to 7,458 s each on 4 vCPUs (AMD EPYC, Intel Xeon).", "r²SCAN saddle search and single point, in our DFT code, 2 runs (169 atoms): 245 to 338 s each on 8 vCPUs (AMD EPYC, Intel Xeon).", "single points in HSE06, DD-PBE0, HISS, with the search for lower states, in our DFT code, 4 runs (169 atoms): 43 to 55 s each on one H100.", "HSE06 saddle search and single point, in our DFT code, 2 runs (169 atoms): 30 to 51 s each on one H100.", "r²SCAN relaxation and single point, in our DFT code, 2 runs (169 atoms): 165 to 255 s each on 8 vCPUs (AMD EPYC).", "HSE06 relaxation and single point, in our DFT code, 2 runs (169 atoms): 23 to 24 s each on one H100.", "the whole cell's rough r²SCAN force constants, by finite differences, in our DFT code, 3 runs (169 atoms): 216 to 222 s each on one H100."]}